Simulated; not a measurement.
{"series": "Reactions with HI in the gas: protolysis, by its H–I, at a precursor's F", "what_changes": "the precursor, which may be a fragment of one or the product of its earlier exchanges, and may never have been made", "about": "These values are gathered from the members' own records, and the series may have further members that aren't given here. A pair of members is compared in the methods that have both. The methods disagree on it if two put it in opposite orders, each by more than any stated margin, and it's otherwise too close to tell if one is within that margin. Signs are counted likewise. A percentage is null where the mean size is within the margin. Agreement between methods doesn't show that they're right.", "quantities": [{"quantity": "the reaction's enthalpy at 298 K, in kJ/mol", "methods_and_checks": ["Single points in def2-TZVPD in PySCF, on ωB97X-D3(BJ) structures (or in a few cases ωB97X-V's) that the learned potential OrbMol-v2 proposed, with harmonic thermal terms. Each is one reaction of free molecules in the gas, which was listed by rule, and the pair may react faster in another way. Against measurements on small molecules, ωB97M-V missed three of our five marks. Its reaction enthalpies are off by 7 kJ/mol on average (8%) in 27 cases with no transition metal, which passed, and by 20 (24%) in 14 with one, which missed. Its 16 rates of abstraction are off threefold on average, which passed. Its 12 other rates are off twentyfold, and their changes between like cases by 106%, which missed. The worst are its only two of transition metals: Ti(NMe2)4 with NH3 is ten million times too slow, for no known reason, and Fe(CO)4 with H2, which changes spin, 20,000 times too fast. Its 20 activation energies are off by 7 kJ/mol (42%), which missed. In that order CCSD(T), which lacks that Ti case, is off by 6%, 16%, elevenfold, eightfold and 21%. Four more cases have no calculated rate. Nearly all the rates are of silanes and germanes, and none is of Mo, W, Ru, Rh or Ir, nor of an exchange between centres, a silylation, an addition to an oxo or a transfer of O."], "members": [{"member": "AlF2I + HI → AlFI2 + HF", "ωB97M-V": 38.1, "PW6B95-D3(BJ)": 33.6, "PBE0-D3(BJ)": 26.4, "r²SCAN-D4": 38.8}, {"member": "AlF3 + HI → AlF2I + HF", "note": "Its own record has doubts.", "ωB97M-V": 37.6, "PW6B95-D3(BJ)": 35.0, "PBE0-D3(BJ)": 28.1, "r²SCAN-D4": 38.4}, {"member": "AlFI2 + HI → AlI3 + HF", "ωB97M-V": 36.8, "PW6B95-D3(BJ)": 30.3, "PBE0-D3(BJ)": 23.1, "r²SCAN-D4": 38.0}, {"member": "GaF2I + HI → GaFI2 + HF", "note": "Its own record has doubts.", "ωB97M-V": -41.0, "PW6B95-D3(BJ)": -46.2, "PBE0-D3(BJ)": -50.9, "r²SCAN-D4": -40.2}, {"member": "GaF3 + HI → GaF2I + HF", "ωB97M-V": -48.2, "PW6B95-D3(BJ)": -52.2, "PBE0-D3(BJ)": -56.0, "r²SCAN-D4": -47.7}, {"member": "GaFI2 + HI → GaI3 + HF", "note": "Its own record has doubts.", "ωB97M-V": -38.0, "PW6B95-D3(BJ)": -44.6, "PBE0-D3(BJ)": -49.7, "r²SCAN-D4": -36.1}, {"member": "HfF3I + HI → HfF2I2 + HF", "ωB97M-V": 43.4, "PW6B95-D3(BJ)": 36.0, "PBE0-D3(BJ)": 32.3, "r²SCAN-D4": 43.3}, {"member": "HfF4 + HI → HfF3I + HF", "ωB97M-V": 41.4, "PW6B95-D3(BJ)": 36.7, "PBE0-D3(BJ)": 32.6, "r²SCAN-D4": 41.5}, {"member": "HfFI3 + HI → HfI4 + HF", "ωB97M-V": 43.8, "PW6B95-D3(BJ)": 31.3, "PBE0-D3(BJ)": 28.7, "r²SCAN-D4": 44.4}, {"member": "InF2I + HI → InFI2 + HF", "ωB97M-V": -82.4, "PW6B95-D3(BJ)": -88.2, "PBE0-D3(BJ)": -92.2, "r²SCAN-D4": -80.6}, {"member": "InF3 + HI → InF2I + HF", "ωB97M-V": -92.7, "PW6B95-D3(BJ)": -98.7, "PBE0-D3(BJ)": -101.5, "r²SCAN-D4": -91.6}, {"member": "InFI2 + HI → InI3 + HF", "ωB97M-V": -77.0, "PW6B95-D3(BJ)": -83.1, "PBE0-D3(BJ)": -87.9, "r²SCAN-D4": -73.8}, {"member": "IrF5I + HI → IrF4I2 + HF (IrF5I as a quartet) (IrF4I2 as a quartet)", "note": "Its own record has doubts.", "ωB97M-V": -95.8, "PW6B95-D3(BJ)": -105.9, "PBE0-D3(BJ)": -99.1, "r²SCAN-D4": -81.0}, {"member": "IrF6 + HI → IrF5I + HF (IrF6 as a quartet) (IrF5I as a quartet)", "note": "Its own record has doubts.", "ωB97M-V": -72.1, "PW6B95-D3(BJ)": -81.0, "PBE0-D3(BJ)": -74.8, "r²SCAN-D4": -64.0}, {"member": "MoF4I2 + HI → MoF3I3 + HF", "ωB97M-V": 33.0, "PW6B95-D3(BJ)": 20.0, "PBE0-D3(BJ)": 22.5, "r²SCAN-D4": 48.8}, {"member": "MoF5 + HI → MoF4I + HF", "ωB97M-V": -0.2, "PW6B95-D3(BJ)": -14.4, "PBE0-D3(BJ)": -14.3, "r²SCAN-D4": -4.8}, {"member": "MoF5I + HI → MoF4I2 + HF", "ωB97M-V": 29.8, "PW6B95-D3(BJ)": 4.1, "PBE0-D3(BJ)": 5.9, "r²SCAN-D4": 18.7}, {"member": "MoF6 + HI → MoF5I + HF", "ωB97M-V": 52.2, "PW6B95-D3(BJ)": 27.9, "PBE0-D3(BJ)": 29.0, "r²SCAN-D4": 38.6}, {"member": "MoO2F2 + HI → MoO2FI + HF", "ωB97M-V": 7.2, "PW6B95-D3(BJ)": -3.5, "PBE0-D3(BJ)": -5.5, "r²SCAN-D4": 6.4}, {"member": "MoOF4 + HI → MoOF3I + HF", "note": "Its own record has doubts.", "ωB97M-V": 31.4, "PW6B95-D3(BJ)": 16.6, "PBE0-D3(BJ)": 16.1, "r²SCAN-D4": 28.3}, {"member": "NbF2I3 + HI → NbFI4 + HF", "ωB97M-V": 54.2, "PW6B95-D3(BJ)": 33.1, "PBE0-D3(BJ)": 32.1, "r²SCAN-D4": 53.2}, {"member": "NbF3I2 + HI → NbF2I3 + HF", "ωB97M-V": 36.6, "PW6B95-D3(BJ)": 20.4, "PBE0-D3(BJ)": 19.7, "r²SCAN-D4": 33.8}, {"member": "NbF4I + HI → NbF3I2 + HF", "ωB97M-V": 45.3, "PW6B95-D3(BJ)": 31.1, "PBE0-D3(BJ)": 30.3, "r²SCAN-D4": 42.8}, {"member": "NbF5 + HI → NbF4I + HF", "ωB97M-V": 49.9, "PW6B95-D3(BJ)": 37.2, "PBE0-D3(BJ)": 35.9, "r²SCAN-D4": 44.4}, {"member": "PtF5I + HI → PtF4I2 + HF (PtF5I as a triplet) (PtF4I2 as a triplet)", "note": "Its own record has doubts.", "ωB97M-V": -162.9, "PW6B95-D3(BJ)": -151.0, "PBE0-D3(BJ)": -140.9, "r²SCAN-D4": -129.6}, {"member": "PtF6 + HI → PtF5I + HF (PtF6 as a triplet) (PtF5I as a triplet)", "note": "Its own record has doubts.", "ωB97M-V": -217.6, "PW6B95-D3(BJ)": -196.8, "PBE0-D3(BJ)": -187.1, "r²SCAN-D4": -146.7}, {"member": "ReF6 + HI → ReF5I + HF", "note": "Its own record has doubts.", "ωB97M-V": 21.6, "PW6B95-D3(BJ)": 2.2, "PBE0-D3(BJ)": 2.3, "r²SCAN-D4": 11.7}, {"member": "RhF5I + HI → RhF4I2 + HF (RhF4I2 as a quartet)", "note": "Its own record has doubts.", "ωB97M-V": -175.6, "PW6B95-D3(BJ)": -162.9, "PBE0-D3(BJ)": -152.6, "r²SCAN-D4": -147.6}, {"member": "RhF6 + HI → RhF5I + HF (RhF6 as a quartet)", "note": "Its own record has doubts.", "ωB97M-V": -192.3, "PW6B95-D3(BJ)": -168.3, "PBE0-D3(BJ)": -152.7, "r²SCAN-D4": -81.8}, {"member": "RuF4I + HI → RuF3I2 + HF (RuF4I as a quartet) (RuF3I2 as a quartet)", "note": "Its own record has doubts.", "ωB97M-V": -50.4, "PW6B95-D3(BJ)": -66.5, "PBE0-D3(BJ)": -65.2, "r²SCAN-D4": -48.4}, {"member": "RuF5 + HI → RuF4I + HF (RuF5 as a quartet) (RuF4I as a quartet)", "note": "Its own record has doubts.", "ωB97M-V": -111.9, "PW6B95-D3(BJ)": -124.4, "PBE0-D3(BJ)": -119.7, "r²SCAN-D4": -103.5}, {"member": "RuOF3I + HI → RuOF2I2 + HF", "ωB97M-V": -74.4, "PW6B95-D3(BJ)": -86.2, "PBE0-D3(BJ)": -85.3, "r²SCAN-D4": -63.0}, {"member": "RuOF4 + HI → RuOF3I + HF", "note": "Its own record has doubts.", "ωB97M-V": -71.9, "PW6B95-D3(BJ)": -84.9, "PBE0-D3(BJ)": -82.4, "r²SCAN-D4": -66.3}, {"member": "SiF2I2 + HI → SiFI3 + HF", "ωB97M-V": 71.5, "PW6B95-D3(BJ)": 63.9, "PBE0-D3(BJ)": 56.3, "r²SCAN-D4": 72.8}, {"member": "SiF3I + HI → SiF2I2 + HF", "ωB97M-V": 77.7, "PW6B95-D3(BJ)": 72.6, "PBE0-D3(BJ)": 65.0, "r²SCAN-D4": 78.8}, {"member": "SiF4 + HI → SiF3I + HF", "ωB97M-V": 81.3, "PW6B95-D3(BJ)": 79.3, "PBE0-D3(BJ)": 71.9, "r²SCAN-D4": 83.6}, {"member": "SiFI3 + HI → SiI4 + HF", "ωB97M-V": 62.8, "PW6B95-D3(BJ)": 53.1, "PBE0-D3(BJ)": 45.8, "r²SCAN-D4": 65.0}, {"member": "TaF3I2 + HI → TaF2I3 + HF", "ωB97M-V": 46.4, "PW6B95-D3(BJ)": 32.5, "PBE0-D3(BJ)": 30.7, "r²SCAN-D4": 44.7}, {"member": "TaF4I + HI → TaF3I2 + HF", "ωB97M-V": 52.3, "PW6B95-D3(BJ)": 40.7, "PBE0-D3(BJ)": 38.6, "r²SCAN-D4": 51.1}, {"member": "TaF5 + HI → TaF4I + HF", "ωB97M-V": 53.8, "PW6B95-D3(BJ)": 43.9, "PBE0-D3(BJ)": 41.7, "r²SCAN-D4": 51.6}, {"member": "TiF4 + HI → TiF3I + HF", "ωB97M-V": 48.4, "PW6B95-D3(BJ)": 38.3, "PBE0-D3(BJ)": 36.4, "r²SCAN-D4": 42.2}, {"member": "TiFI3 + HI → TiI4 + HF", "note": "Its own record has doubts.", "ωB97M-V": 40.7, "PBE0-D3(BJ)": 23.5, "r²SCAN-D4": 37.4}, {"member": "WF3I3 + HI → WF2I4 + HF", "ωB97M-V": 35.6, "PW6B95-D3(BJ)": 18.5, "PBE0-D3(BJ)": 19.7, "r²SCAN-D4": 46.6}, {"member": "WF4I2 + HI → WF3I3 + HF", "ωB97M-V": 60.7, "PW6B95-D3(BJ)": 39.9, "PBE0-D3(BJ)": 39.2, "r²SCAN-D4": 56.7}, {"member": "WF5I + HI → WF4I2 + HF", "note": "Its own record has doubts.", "ωB97M-V": 48.8, "PW6B95-D3(BJ)": 28.8, "PBE0-D3(BJ)": 28.1, "r²SCAN-D4": 40.2}, {"member": "WF6 + HI → WF5I + HF", "note": "Its own record has doubts.", "ωB97M-V": 69.9, "PW6B95-D3(BJ)": 52.0, "PBE0-D3(BJ)": 50.8, "r²SCAN-D4": 60.7}, {"member": "WOF2I2 + HI → WOFI3 + HF", "ωB97M-V": 46.2, "PW6B95-D3(BJ)": 29.1, "PBE0-D3(BJ)": 27.1, "r²SCAN-D4": 47.1}, {"member": "WOF3I + HI → WOF2I2 + HF", "ωB97M-V": 34.5, "PW6B95-D3(BJ)": 21.4, "PBE0-D3(BJ)": 19.6, "r²SCAN-D4": 32.7}, {"member": "WOF4 + HI → WOF3I + HF", "ωB97M-V": 44.6, "PW6B95-D3(BJ)": 33.0, "PBE0-D3(BJ)": 30.9, "r²SCAN-D4": 42.8}, {"member": "WOFI3 + HI → WOI4 + HF", "ωB97M-V": 33.0, "PW6B95-D3(BJ)": 15.0, "PBE0-D3(BJ)": 13.4, "r²SCAN-D4": 35.7}, {"member": "ZrF3I + HI → ZrF2I2 + HF", "ωB97M-V": 43.3, "PW6B95-D3(BJ)": 33.7, "PBE0-D3(BJ)": 30.6, "r²SCAN-D4": 40.9}, {"member": "ZrF4 + HI → ZrF3I + HF", "ωB97M-V": 43.1, "PW6B95-D3(BJ)": 36.6, "PBE0-D3(BJ)": 32.9, "r²SCAN-D4": 41.1}], "agreement": {"margin": 4.0, "all methods": {"on_each_member's_sign": {"agree": 49, "disagree": 1, "too_close_to_tell": 2}, "on_each_pair's_order": {"agree": 1070, "disagree": 60, "too_close_to_tell": 196}}, "PBE0-D3(BJ) against ωB97M-V": {"on_each_member's_sign": {"agree": 49, "disagree": 1, "too_close_to_tell": 2}, "on_each_pair's_order": {"agree": 1154, "disagree": 5, "too_close_to_tell": 167}, "mean_difference": -10.4, "mean_absolute_difference_as_percent_of_the_mean_size": 24.2, "mean_absolute_difference_in_changes_between_members_as_percent_of_their_mean_size": 13.9}, "r²SCAN-D4 against ωB97M-V": {"on_each_member's_sign": {"agree": 51, "disagree": 0, "too_close_to_tell": 1}, "on_each_pair's_order": {"agree": 1120, "disagree": 34, "too_close_to_tell": 172}, "mean_difference": 4.68, "mean_absolute_difference_as_percent_of_the_mean_size": 13.8, "mean_absolute_difference_in_changes_between_members_as_percent_of_their_mean_size": 18.7}, "PW6B95-D3(BJ) against ωB97M-V": {"on_each_member's_sign": {"agree": 48, "disagree": 0, "too_close_to_tell": 3}, "on_each_pair's_order": {"agree": 1089, "disagree": 21, "too_close_to_tell": 165}, "mean_difference": -9.47, "mean_absolute_difference_as_percent_of_the_mean_size": 19.7, "mean_absolute_difference_in_changes_between_members_as_percent_of_their_mean_size": 12.7}}}, {"quantity": "the enthalpy of the fastest path's highest saddle over the free reactants at 298 K, in kJ/mol", "methods_and_checks": ["Single points in def2-TZVPD in PySCF, on ωB97X-D3(BJ) structures (or in a few cases ωB97X-V's) that the learned potential OrbMol-v2 proposed, with harmonic thermal terms. Each is one reaction of free molecules in the gas, which was listed by rule, and the pair may react faster in another way. Against measurements on small molecules, ωB97M-V missed three of our five marks. Its reaction enthalpies are off by 7 kJ/mol on average (8%) in 27 cases with no transition metal, which passed, and by 20 (24%) in 14 with one, which missed. Its 16 rates of abstraction are off threefold on average, which passed. Its 12 other rates are off twentyfold, and their changes between like cases by 106%, which missed. The worst are its only two of transition metals: Ti(NMe2)4 with NH3 is ten million times too slow, for no known reason, and Fe(CO)4 with H2, which changes spin, 20,000 times too fast. Its 20 activation energies are off by 7 kJ/mol (42%), which missed. In that order CCSD(T), which lacks that Ti case, is off by 6%, 16%, elevenfold, eightfold and 21%. Four more cases have no calculated rate. Nearly all the rates are of silanes and germanes, and none is of Mo, W, Ru, Rh or Ir, nor of an exchange between centres, a silylation, an addition to an oxo or a transfer of O."], "members": [{"member": "AlF2I + HI → AlFI2 + HF", "ωB97M-V": 1.1, "PW6B95-D3(BJ)": -3.8, "PBE0-D3(BJ)": -14.3, "r²SCAN-D4": -16.2}, {"member": "AlF3 + HI → AlF2I + HF", "note": "Its own record has doubts.", "ωB97M-V": -5.2, "PW6B95-D3(BJ)": -9.5, "PBE0-D3(BJ)": -19.5, "r²SCAN-D4": -24.3}, {"member": "AlFI2 + HI → AlI3 + HF", "ωB97M-V": 5.4, "PW6B95-D3(BJ)": 0.0, "PBE0-D3(BJ)": -10.7, "r²SCAN-D4": -9.4}, {"member": "GaF2I + HI → GaFI2 + HF", "note": "Its own record has doubts.", "ωB97M-V": -15.1, "PW6B95-D3(BJ)": -18.4, "PBE0-D3(BJ)": -27.2, "r²SCAN-D4": -32.2}, {"member": "GaFI2 + HI → GaI3 + HF", "note": "Its own record has doubts.", "ωB97M-V": -9.7, "PW6B95-D3(BJ)": -12.9, "PBE0-D3(BJ)": -22.2, "r²SCAN-D4": -23.6}, {"member": "HfF3I + HI → HfF2I2 + HF", "ωB97M-V": 34.5, "PW6B95-D3(BJ)": 31.7, "PBE0-D3(BJ)": 24.1, "r²SCAN-D4": 20.5}, {"member": "HfF4 + HI → HfF3I + HF", "ωB97M-V": 29.2, "PW6B95-D3(BJ)": 28.9, "PBE0-D3(BJ)": 20.5, "r²SCAN-D4": 14.5}, {"member": "HfFI3 + HI → HfI4 + HF", "ωB97M-V": 47.9, "PW6B95-D3(BJ)": 39.3, "PBE0-D3(BJ)": 33.2, "r²SCAN-D4": 36.8}, {"member": "IrF6 + HI → IrF5I + HF (IrF6 as a quartet) (IrF5I as a quartet)", "note": "Its own record has doubts.", "ωB97M-V": -2.2, "PW6B95-D3(BJ)": 3.4, "PBE0-D3(BJ)": 18.4, "r²SCAN-D4": 55.3}, {"member": "MoF5 + HI → MoF4I + HF", "ωB97M-V": 15.2, "PW6B95-D3(BJ)": 11.1, "PBE0-D3(BJ)": 5.7, "r²SCAN-D4": -1.3}, {"member": "MoF5I + HI → MoF4I2 + HF", "ωB97M-V": 81.7, "PW6B95-D3(BJ)": 76.1, "PBE0-D3(BJ)": 75.4, "r²SCAN-D4": 74.2}, {"member": "MoF6 + HI → MoF5I + HF", "ωB97M-V": 107.4, "PW6B95-D3(BJ)": 94.0, "PBE0-D3(BJ)": 93.2, "r²SCAN-D4": 86.6}, {"member": "MoO2F2 + HI → MoO2FI + HF", "ωB97M-V": 52.1, "PW6B95-D3(BJ)": 46.5, "PBE0-D3(BJ)": 40.7, "r²SCAN-D4": 38.0}, {"member": "MoOF4 + HI → MoOF3I + HF", "note": "Its own record has doubts.", "ωB97M-V": 58.1, "PW6B95-D3(BJ)": 55.5, "PBE0-D3(BJ)": 49.0, "r²SCAN-D4": 45.4}, {"member": "NbF2I3 + HI → NbFI4 + HF", "ωB97M-V": 62.8, "PW6B95-D3(BJ)": 46.4, "PBE0-D3(BJ)": 42.9, "r²SCAN-D4": 48.2}, {"member": "NbF3I2 + HI → NbF2I3 + HF", "ωB97M-V": 43.0, "PW6B95-D3(BJ)": 32.3, "PBE0-D3(BJ)": 27.3, "r²SCAN-D4": 26.2}, {"member": "NbF4I + HI → NbF3I2 + HF", "ωB97M-V": 42.9, "PW6B95-D3(BJ)": 37.1, "PBE0-D3(BJ)": 31.0, "r²SCAN-D4": 26.6}, {"member": "NbF5 + HI → NbF4I + HF", "ωB97M-V": 44.0, "PW6B95-D3(BJ)": 42.6, "PBE0-D3(BJ)": 36.2, "r²SCAN-D4": 30.8}, {"member": "PtF5I + HI → PtF4I2 + HF (PtF5I as a triplet) (PtF4I2 as a triplet)", "note": "Its own record has doubts.", "ωB97M-V": -161.8, "PW6B95-D3(BJ)": -157.2, "PBE0-D3(BJ)": -139.1, "r²SCAN-D4": -102.9}, {"member": "PtF6 + HI → PtF5I + HF (PtF6 as a triplet) (PtF5I as a triplet)", "note": "Its own record has doubts.", "ωB97M-V": -200.9, "PW6B95-D3(BJ)": -169.2, "PBE0-D3(BJ)": -141.8, "r²SCAN-D4": -73.1}, {"member": "ReF6 + HI → ReF5I + HF", "note": "Its own record has doubts.", "ωB97M-V": 115.7, "PW6B95-D3(BJ)": 104.2, "PBE0-D3(BJ)": 103.1, "r²SCAN-D4": 97.5}, {"member": "RuF4I + HI → RuF3I2 + HF (RuF4I as a quartet) (RuF3I2 as a quartet)", "note": "Its own record has doubts.", "ωB97M-V": -10.3, "PW6B95-D3(BJ)": -23.5, "PBE0-D3(BJ)": -28.7, "r²SCAN-D4": -38.2}, {"member": "RuF5 + HI → RuF4I + HF (RuF5 as a quartet) (RuF4I as a quartet)", "note": "Its own record has doubts.", "ωB97M-V": -51.2, "PW6B95-D3(BJ)": -56.7, "PBE0-D3(BJ)": -61.8, "r²SCAN-D4": -70.3}, {"member": "RuOF3I + HI → RuOF2I2 + HF", "ωB97M-V": 40.6, "PW6B95-D3(BJ)": 26.9, "PBE0-D3(BJ)": 24.7, "r²SCAN-D4": 12.8}, {"member": "RuOF4 + HI → RuOF3I + HF", "note": "Its own record has doubts.", "ωB97M-V": 48.4, "PW6B95-D3(BJ)": 38.4, "PBE0-D3(BJ)": 37.0, "r²SCAN-D4": 25.6}, {"member": "SiF2I2 + HI → SiFI3 + HF", "ωB97M-V": 171.5, "PW6B95-D3(BJ)": 163.1, "PBE0-D3(BJ)": 154.0, "r²SCAN-D4": 161.0}, {"member": "SiF3I + HI → SiF2I2 + HF", "ωB97M-V": 175.0, "PW6B95-D3(BJ)": 169.0, "PBE0-D3(BJ)": 159.5, "r²SCAN-D4": 163.1}, {"member": "SiF4 + HI → SiF3I + HF", "ωB97M-V": 174.7, "PW6B95-D3(BJ)": 171.8, "PBE0-D3(BJ)": 161.8, "r²SCAN-D4": 159.9}, {"member": "SiFI3 + HI → SiI4 + HF", "ωB97M-V": 185.8, "PW6B95-D3(BJ)": 176.3, "PBE0-D3(BJ)": 167.1, "r²SCAN-D4": 177.3}, {"member": "TaF3I2 + HI → TaF2I3 + HF", "ωB97M-V": 43.4, "PW6B95-D3(BJ)": 34.8, "PBE0-D3(BJ)": 29.4, "r²SCAN-D4": 28.8}, {"member": "TaF4I + HI → TaF3I2 + HF", "ωB97M-V": 37.7, "PW6B95-D3(BJ)": 33.6, "PBE0-D3(BJ)": 27.0, "r²SCAN-D4": 23.1}, {"member": "TaF5 + HI → TaF4I + HF", "ωB97M-V": 36.1, "PW6B95-D3(BJ)": 35.6, "PBE0-D3(BJ)": 29.2, "r²SCAN-D4": 24.3}, {"member": "TiF4 + HI → TiF3I + HF", "ωB97M-V": 68.3, "PW6B95-D3(BJ)": 64.5, "PBE0-D3(BJ)": 56.1, "r²SCAN-D4": 48.5}, {"member": "TiFI3 + HI → TiI4 + HF", "note": "Its own record has doubts.", "ωB97M-V": 76.4, "PW6B95-D3(BJ)": 60.4, "PBE0-D3(BJ)": 56.3, "r²SCAN-D4": 59.9}, {"member": "WF3I3 + HI → WF2I4 + HF", "ωB97M-V": 78.8, "PW6B95-D3(BJ)": 68.0, "PBE0-D3(BJ)": 69.9, "r²SCAN-D4": 72.6}, {"member": "WF4I2 + HI → WF3I3 + HF", "ωB97M-V": 114.3, "PW6B95-D3(BJ)": 110.4, "PBE0-D3(BJ)": 110.4, "r²SCAN-D4": 116.3}, {"member": "WF5I + HI → WF4I2 + HF", "note": "Its own record has doubts.", "ωB97M-V": 106.2, "PW6B95-D3(BJ)": 98.9, "PBE0-D3(BJ)": 96.4, "r²SCAN-D4": 93.3}, {"member": "WF6 + HI → WF5I + HF", "note": "Its own record has doubts.", "ωB97M-V": 128.9, "PW6B95-D3(BJ)": 118.3, "PBE0-D3(BJ)": 115.4, "r²SCAN-D4": 108.4}, {"member": "WOF2I2 + HI → WOFI3 + HF", "ωB97M-V": 73.1, "PW6B95-D3(BJ)": 59.1, "PBE0-D3(BJ)": 57.9, "r²SCAN-D4": 61.1}, {"member": "WOF3I + HI → WOF2I2 + HF", "ωB97M-V": 52.3, "PW6B95-D3(BJ)": 47.2, "PBE0-D3(BJ)": 41.4, "r²SCAN-D4": 40.5}, {"member": "WOF4 + HI → WOF3I + HF", "ωB97M-V": 59.1, "PW6B95-D3(BJ)": 57.6, "PBE0-D3(BJ)": 50.5, "r²SCAN-D4": 47.3}, {"member": "WOFI3 + HI → WOI4 + HF", "ωB97M-V": 56.2, "PW6B95-D3(BJ)": 39.6, "PBE0-D3(BJ)": 40.5, "r²SCAN-D4": 46.1}, {"member": "ZrF3I + HI → ZrF2I2 + HF", "ωB97M-V": 36.6, "PW6B95-D3(BJ)": 32.9, "PBE0-D3(BJ)": 25.3, "r²SCAN-D4": 21.6}, {"member": "ZrF4 + HI → ZrF3I + HF", "ωB97M-V": 32.4, "PW6B95-D3(BJ)": 31.7, "PBE0-D3(BJ)": 23.1, "r²SCAN-D4": 17.1}], "agreement": {"margin": 4.0, "all methods": {"on_each_member's_sign": {"agree": 40, "disagree": 1, "too_close_to_tell": 3}, "on_each_pair's_order": {"agree": 821, "disagree": 34, "too_close_to_tell": 91}}, "PW6B95-D3(BJ) against ωB97M-V": {"on_each_member's_sign": {"agree": 41, "disagree": 0, "too_close_to_tell": 3}, "on_each_pair's_order": {"agree": 856, "disagree": 9, "too_close_to_tell": 81}, "mean_difference": -5.55, "mean_absolute_difference_as_percent_of_the_mean_size": 11.0, "mean_absolute_difference_in_changes_between_members_as_percent_of_their_mean_size": 9.7}, "PBE0-D3(BJ) against ωB97M-V": {"on_each_member's_sign": {"agree": 41, "disagree": 1, "too_close_to_tell": 2}, "on_each_pair's_order": {"agree": 871, "disagree": 4, "too_close_to_tell": 71}, "mean_difference": -9.37, "mean_absolute_difference_as_percent_of_the_mean_size": 20.6, "mean_absolute_difference_in_changes_between_members_as_percent_of_their_mean_size": 13.0}, "r²SCAN-D4 against ωB97M-V": {"on_each_member's_sign": {"agree": 40, "disagree": 1, "too_close_to_tell": 3}, "on_each_pair's_order": {"agree": 854, "disagree": 29, "too_close_to_tell": 63}, "mean_difference": -8.24, "mean_absolute_difference_as_percent_of_the_mean_size": 28.6, "mean_absolute_difference_in_changes_between_members_as_percent_of_their_mean_size": 23.2}}}]}